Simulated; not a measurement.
{"reaction": "SiHCl3 + BCl3 → SiCl4 + BHCl2", "what": "Exchange of ligands in the gas: H on Si changes places with Cl on the B of BCl3.", "about": "One reaction of two uncharged molecules in the gas. The first is a precursor for atomic layer or chemical vapour deposition, a fragment of one or the product of its earlier exchanges, and the other a co-reactant, etchant, by-product or radical that it may meet. Such reactions run where doses overlap, and are only analogues of those on a surface. The reaction was listed by rule, so the same pair may react faster in another way, and its molecules may never have been made. Each is taken as a monomer, though some, such as BH3 and many of Al's, dimerise. Formulas show which atoms are joined, and no multiple bonds.", "method": {"program": "PySCF 2.15.1, in Gaussian basis sets with density fitting. Elements beyond Kr have scalar-relativistic core potentials, and lighter ones no relativity.", "search": "The learned potential OrbMol-v2 searched each molecule's shapes, conformers and spins. It sought the path from random guesses with the bonds half made, and by drawing the free molecules together, and followed each saddle down on both sides. Isomers of one complex are taken to interconvert freely.", "structures": "The lowest few forms of each molecule and the lowest path's saddles were relaxed in ωB97X-D3(BJ), in def2-TZVP with def2-SVP on C and H. So were that path's intermediates, and the reactants' complex and the deepest one where the potential binds them by over 34 kJ/mol, in one whole spin. That functional also gave the harmonic vibrations (by finite differences), the dipoles, the Mayer bond orders and the Hirshfeld charges, whose free atoms are spherical, spin-restricted Hartree–Fock ones.", "energies": "Single points on those structures in def2-TZVPD, with no counterpoise correction. ωB97M-V is the main method, and each molecule has the spin that is lowest in it. Open shells are unrestricted, and so is a singlet saddle, pair's complex or molecule with a partly filled d shell, where ωB97X-D3(BJ) finds that lower. Those states were tested for stability only in that functional, from which the others start. The d⁰ molecules of Cr, Ru and Os were tested too, unless a doubt says otherwise, but are taken as open shells only where all four functionals prefer that by 8 kJ/mol or more, since exact exchange favours it. Other singlet molecules are restricted and untested. r²SCAN has no exact exchange, and usually puts barriers too low. Spin–orbit coupling is left out, but for the levels of free O, OH and halogen atoms, which are from separate first-order PBE0 runs in our DFT code.", "CCSD(T)": "On restricted Hartree–Fock orbitals with a frozen core, in def2-TZVPP, plus MP2's change on going to def2-QZVPP. It isn't extrapolated to a complete basis. Transition metals' outer s and p shells, and the d shells of Ga to Br and In to I, are correlated in these valence bases with no counterpoise correction, which overbinds their saddles and complexes (by up to 26 kJ/mol, or 39%, in a few tests in MP2).", "thermal_terms": "Ideal gases at 1 bar, of rigid rotors with unscaled harmonic vibrations, each in one conformer. The entropy of modes under about 100 cm⁻¹ is damped by Grimme's formula. All the methods share these terms.", "rates": "Transition-state theory from the free reactants over each saddle, with Eckart's tunnelling. That is in series with their meeting, as hard spheres 5 Å across, and with the products' parting, by detailed balance with such a meeting (or for a single product, with its falling apart at kT/h). They're forward rates, in the limit of high pressure, with any complex in a steady state. An error of 10 kJ/mol changes one eightfold at 300 °C. The shared entropies' error can be tenfold too, and isn't in the spread."}, "known_errors": ["Against measurements on small molecules, ωB97M-V missed three of our five marks. Its reaction enthalpies are off by 7 kJ/mol on average (8%) in 27 cases with no transition metal, which passed, and by 20 (24%) in 14 with one, which missed. Its 16 rates of abstraction are off threefold on average, which passed. Its 12 other rates are off twentyfold, and their changes between like cases by 106%, which missed. The worst are its only two of transition metals: Ti(NMe2)4 with NH3 is ten million times too slow, for no known reason, and Fe(CO)4 with H2, which changes spin, 20,000 times too fast. Its 20 activation energies are off by 7 kJ/mol (42%), which missed. In that order CCSD(T), which lacks that Ti case, is off by 6%, 16%, elevenfold, eightfold and 21%. Four more cases have no calculated rate. Nearly all the rates are of silanes and germanes, and none is of Mo, W, Ru, Rh or Ir, nor of an exchange between centres, a silylation, an addition to an oxo or a transfer of O.", "In 47 random cases with a rate, most of them small, a separate search from other random starts gave one over ten times higher in 1 (2%), by 300,000 times, and over ten times lower in 2.", "DFT refines only the potential's lowest saddle for a stage, unless that fails. "], "molecules": {"SiHCl3": {"spin": "singlet", "reacting_bonds": ["Si–H 1.47 Å, order 0.94"], "charges_e": ["Si +0.35"], "dipole_D": 0.83, "symmetry_number": 3}, "BCl3": {"spin": "singlet", "reacting_bonds": ["B–Cl 1.74 Å, order 1.33"], "charges_e": ["B +0.16"], "dipole_D": 0.0, "symmetry_number": 6}, "SiCl4": {"spin": "singlet", "reacting_bonds": ["Si–Cl 2.02 Å, order 1.25"], "charges_e": ["Si +0.34"], "dipole_D": 0.01, "symmetry_number": 12}, "BHCl2": {"spin": "singlet", "reacting_bonds": ["B–H 1.19 Å, order 0.98"], "charges_e": ["B +0.16"], "dipole_D": 0.52, "symmetry_number": 2}}, "reaction_enthalpy_at_298_K_kJ_mol": {"ωB97M-V": -14.5, "PW6B95-D3(BJ)": -13.2, "PBE0-D3(BJ)": -11.4, "r²SCAN-D4": -11.8, "CCSD(T)": -14.0, "range": "3.1 kJ/mol, 24% of their mean size", "signs": "agree"}, "of_which_zero_point_kJ_mol": 0.8, "reaction_entropy_at_298_K_J_mol_K": -4.5, "ωB97M-V_reaction_free_energy_at_1_bar_kJ_mol": {"100 °C": -12.8, "200 °C": -12.3, "300 °C": -11.7, "400 °C": -11.2}, "paths": [{"whole_spin": "singlet", "tries": 192, "path": "The lowest found. A lower one may exist.", "stages": [{"saddle_between": "the reactants' complex and the products' complex, by descents in DFT", "imaginary_mode_cm-1": "128i", "enthalpy_over_the_free_reactants_at_298_K_kJ_mol": {"ωB97M-V": 116.1, "PW6B95-D3(BJ)": 108.7, "PBE0-D3(BJ)": 100.4, "r²SCAN-D4": 107.0, "CCSD(T)": 122.3, "range": "21.9 kJ/mol, 20% of their mean size", "signs": "agree"}, "of_which_zero_point_kJ_mol": 4.6, "entropy_at_298_K_J_mol_K": -164.4, "parting": ["Si–H 1.63 Å, order 0.50", "B–Cl 1.89 Å, order 0.88"], "forming": ["Si–Cl 2.40 Å, order 0.55", "B–H 1.31 Å, order 0.46"], "other_bonds_between_the_two": ["Si–B 2.50 Å, order 0.15"], "charge_on_the_first_reactants_atoms_e": 0.1, "structure_Å": "Cl 0.00 0.00 0.00; Si -1.67 0.19 1.10; H -0.98 0.19 2.57; Cl -1.99 2.15 1.57; Cl -3.35 -0.20 0.03; Cl 0.62 -1.29 3.67; B -1.06 -0.92 3.25; Cl -2.24 -0.60 4.53; Cl -1.74 -2.07 1.90"}]}], "rates": {"°C": [100, 200, 300, 400], "log10_rate_constant_cm3_per_molecule_and_s": {"ωB97M-V": [-31.3, -27.8, -25.5, -23.8], "PW6B95-D3(BJ)": [-30.3, -27.0, -24.8, -23.2], "PBE0-D3(BJ)": [-29.1, -26.1, -24.0, -22.6], "r²SCAN-D4": [-30.1, -26.8, -24.6, -23.1], "CCSD(T)": [-32.2, -28.5, -26.0, -24.3], "range": [3.1, 2.4, 2.0, 1.7]}, "ωB97M-V_log10_chance_per_collision": [-21.8, -18.3, -16.0, -14.4], "ωB97M-V_limited_at_300_°C_by": "a saddle", "ωB97M-V_tunnelling_factor_at_the_highest_saddle": [1.0, 1.0, 1.0, 1.0]}, "run_times": ["search over shapes, conformers and spins, with the learned potential OrbMol-v2, 4 runs (4 to 5 atoms): 9 to 15 s each on 4 vCPUs (AMD EPYC, Intel Xeon).", "ωB97X-D3(BJ) relaxations and vibrations, and single points in four functionals, in PySCF, 2 runs (5 atoms): 83 to 105 s each on 8 vCPUs (AMD EPYC, Intel Xeon).", "ωB97X-D3(BJ) relaxations and vibrations, and single points in four functionals, in PySCF, 2 runs (4 atoms): 44 to 66 s each on 4 vCPUs (AMD EPYC).", "search for a reaction's path, with the learned potential OrbMol-v2, 2 runs (9 atoms): 147 to 297 s each on 16 vCPUs (AMD EPYC, Intel Xeon).", "ωB97X-D3(BJ) saddle search and vibrations, and single points in four functionals, in PySCF (9 atoms): 1,961 s on 8 vCPUs (AMD EPYC).", "CCSD(T) in a triple-zeta basis, and MP2 in that and a quadruple-zeta one, in PySCF (9 atoms): 1,745 s on 16 vCPUs (AMD EPYC).", "CCSD(T) in a triple-zeta basis, and MP2 in that and a quadruple-zeta one, in PySCF, 3 runs (4 to 5 atoms): 35 to 143 s each on 4 vCPUs (AMD EPYC).", "CCSD(T) in a triple-zeta basis, and MP2 in that and a quadruple-zeta one, in PySCF (5 atoms): 164 s on 8 vCPUs (AMD EPYC)."]}